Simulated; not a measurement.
{"material": "R-3m KLaS₂(0001) on P-3m1 Ge₂Sb₂Te₅(0001)", "family": "junctions of semiconductors and insulators", "design": {"substrate": "Ge2Sb2Te5", "film": "KLaS2", "fit": 1}, "method": "One abrupt interface between two stoichiometric slabs in vacuum, at 0 K, with the film strained to the substrate. Indices are on the axes of each space group's standard setting. Each crystal was relaxed beforehand in r²SCAN+rVV10 in VASP. The learned potential PET-MAD ranked its faces and endings, and with D3 chose the arrangement, and but for magnetic metals and some other magnets set the film's thinning and inner displacements and each slab's far face, which DFT holds as they are. r²SCAN+rVV10 in our DFT code (PAW, 480 eV, dipole correction) relaxed up to 6 Å on each side of the interface, and the same atoms of each slab alone, for up to three pairs of endings. The values are those of the pair with the highest work of separation less the cost of its two cuts, which is the potential's less what the bare slabs gain in DFT. Band edges are those of the unstrained bulk crystals in HSE06, plus any spin–orbit shift from r²SCAN in VASP, lined up by the atoms' potentials in each slab's middle, and followed to the interface along any field there.", "check_against_measurements": {"summary": "The valence offsets were compared with published measurements on 103 pairs, whatever face was measured, and the conduction offsets on 40, many of them derived from measured gaps. They were 0.91 and 0.93 eV off (root mean square). Half of the valence offsets were within 0.38 eV, but 19 missed by over 1 eV, and the worst by 3.9 eV. Sorted afterwards, those with a face that is said to be made neutral by a partly filled plane, or with a warning of a field, did no better than predicting no change, and those with a gap of over 6 eV were about 1.2 eV off. The work and the dipole are unchecked. About a fifth of the library was added after this comparison: most of its magnets, ordered alloys and semimetals, every crystal of over 24 atoms, and those with Pr, Nd or a noble gas.", "properties": {"valence offset": {"bar": "missed, with a mean error in a change of 0.92 eV, against a bar of 0.35 and 1.76 for predicting no change", "least_change_taken_as_resolved": "0.95 eV"}, "conduction offset": {"bar": "missed, with a mean error in a change of 0.70 eV, against a bar of 0.35 and 1.42 for predicting no change", "least_change_taken_as_resolved": "0.95 eV"}}}, "known_limit": "Our DFT code often warns that a k-mesh, which is shifted off Γ, lacks the crystal's symmetry. For 107 bulk crystals with that warning, the HSE06 gaps were within 0.1 eV of VASP's. Its effect on the slabs is untested.", "warnings": ["Spin–orbit coupling may close or invert Ge₂Sb₂Te₅'s gap, which these edges don't allow for, so they may be out by a few tenths of an eV.", "Ge₂Sb₂Te₅ is a small ordered cell, which stands for a crystal whose mixed atoms are usually disordered. Its gap and band edges may differ from a random one's by a few tenths of an eV.", "Nothing tests how far the two crystals would react in time, or whether this interface could be grown. Other faces, endings or oxygen contents can give very different values."], "caution": "Some of these results are doubtful; see the notes after them.", "substrate": {"formula": "Ge2Sb2Te5", "space_group": "P-3m1", "lattice_lengths_A": [4.243, 4.243, 17.33], "face": "(0001)", "cells_in_the_ending": 1, "outer_planes_before_relaxing": "Te, Sb at 1.7 Å", "on_the_relaxed_bare_face": "each element's outermost atom lies at a depth of 0.0 Å for Te, 1.7 Å for Sb and 5.4 Å for Ge", "hse06_gap_eV": 0.33, "r2scan_rvv10_gap_without_spin_orbit_coupling_eV": 0.37, "spin_orbit_coupling_included": true, "bare_ionisation_energy_eV": 4.69, "bare_electron_affinity_eV": 4.36}, "film": {"formula": "KLaS2", "space_group": "R-3m", "lattice_lengths_A": [4.272, 4.272, 21.785], "face": "(0001)", "cells_in_the_ending": 2, "outer_planes_before_relaxing": "K, S₂ at 2.1 Å", "on_the_relaxed_bare_face": "each element's outermost atom lies at a depth of 0.0 Å for K, 1.7 Å for S and 3.3 Å for La", "note": "The lattice lengths are the unstrained crystal's, and the bare levels the strained film's.", "hse06_gap_eV": 3.45, "r2scan_rvv10_gap_without_spin_orbit_coupling_eV": 2.95, "spin_orbit_coupling_included": true, "bare_ionisation_energy_eV": 3.03, "bare_electron_affinity_eV": -0.42}, "fit": "2 cells of KLaS₂(0001) on 2 of Ge₂Sb₂Te₅(0001), with [11-20] along [11-20], in 31.2 Å² and 60 atoms; the film is strained by −0.7% and −0.7% in the plane and +0.8% along its normal", "values": {"valence_offset_eV": 0.11, "conduction_offset_eV": 3.23, "work_of_separation_J_per_m2": 0.23, "shortest_distance_across_A": 3.63, "interface_dipole_eV": -1.55, "alignment": "between types I and II, as the two valence edges are nearly level"}, "standard_errors": {"valence_offset_eV": 0.2, "conduction_offset_eV": 0.2, "interface_dipole_eV": 0.2}, "definitions": {"valence_offset_eV": "The film's valence edge less the substrate's.", "conduction_offset_eV": "The film's conduction edge less the substrate's.", "work_of_separation_J_per_m2": "The energy to part the interface into two relaxed slabs, with the film still strained.", "shortest_distance_across_A": "The shortest distance between an atom of the substrate and one of the film.", "interface_dipole_eV": "How far joining raises the film's levels against the substrate's, from where a common vacuum level puts them.", "standard_errors": "Rough allowances for tied endings, a field in a slab, charge in r²SCAN's bands or a semimetal's gap on the k-mesh. They aren't statistical, and leave out the method's own error."}, "search": ["the learned potential PET-MAD, with D3's dispersion, relaxed 32 placings, and has a work of separation of 0.47 J/m² for this one", "Ge₂Sb₂Te₅ ends, before relaxing and in one cell of its face, in Te, Sb at 1.7 Å", "KLaS₂(0001) is made neutral by a partly filled outer plane, and ends, before relaxing and in 2 cells of its face, in K, S₂ at 2.1 Å"], "other_endings": [], "bonding": "shortest distance across 3.63 Å (K–Te, the film's atom first); contacts within 1.17 times their covalent radii and 0.7 Å of both atoms' shortest: K–Te 9.6 per nm² at 3.63–3.69 Å", "structure": {"cell_A": [[4.243, 0.0, 0.0], [0.0, 7.35, 0.0], [0.0, 0.0, 69.12]], "symbols": "Te Sb Te Ge Te Ge Te Sb Te Te Sb Te Ge Te Ge Te Sb Te Te Sb Te Ge Te Ge Te Sb Te Te Sb Te Ge Te Ge Te Sb Te K S S La La S S K K S S La La S S K K S S La La S S K", "substrate_atoms": 36, "positions_from_the_learned_potential_A": [[2.12, 1.23, 6.85], [0.01, 0.0, 8.56], [0.0, 2.45, 10.57], [2.12, 1.22, 12.23], [0.0, 0.0, 13.95], [4.24, 2.45, 15.67], [2.12, 1.22, 17.33], [0.0, 0.0, 19.36], [4.24, 2.45, 21.06], [2.12, 1.22, 24.17], [0.0, 0.0, 25.88], [4.24, 2.45, 27.9], [2.12, 1.22, 29.56], [0.0, 0.0, 31.28], [4.24, 2.45, 33.0], [2.12, 1.23, 34.68], [4.24, 0.03, 36.67], [4.24, 2.48, 38.42], [0.0, 4.9, 6.85], [2.13, 3.68, 8.56], [2.12, 6.13, 10.57], [0.0, 4.9, 12.23], [2.12, 3.67, 13.95], [2.12, 6.12, 15.67], [0.0, 4.9, 17.33], [2.12, 3.67, 19.36], [2.12, 6.12, 21.06], [0.0, 4.9, 24.17], [2.12, 3.67, 25.88], [2.12, 6.12, 27.9], [0.0, 4.9, 29.56], [2.12, 3.67, 31.28], [2.12, 6.12, 33.0], [4.24, 4.9, 34.69], [2.12, 3.64, 36.67], [2.12, 6.11, 38.37], [0.01, 0.01, 62.27], [0.01, 2.39, 60.45], [2.13, 6.13, 60.52], [0.01, 4.85, 58.98], [2.13, 1.22, 58.89], [0.01, 7.29, 57.38], [2.13, 3.68, 57.38], [2.13, 6.1, 55.32], [0.01, 2.42, 55.32], [2.13, 1.2, 53.21], [0.01, 4.87, 53.21], [2.13, 3.65, 51.66], [0.01, 7.32, 51.66], [2.13, 6.1, 50.11], [0.01, 2.42, 50.11], [0.01, 4.87, 48.0], [2.13, 1.2, 48.0], [0.01, 0.0, 46.01], [2.13, 3.62, 45.99], [0.01, 2.44, 44.36], [2.13, 6.08, 44.45], [0.01, 4.91, 42.95], [2.13, 1.16, 42.88], [0.0, 7.29, 40.99]], "relaxed_positions_A": [[2.12, 1.23, 6.85], [0.01, 0.0, 8.56], [0.0, 2.45, 10.57], [2.12, 1.22, 12.23], [0.0, 0.0, 13.95], [4.24, 2.45, 15.67], [2.12, 1.22, 17.33], [0.0, 0.0, 19.36], [4.24, 2.45, 21.06], [2.12, 1.22, 24.17], [0.0, 0.0, 25.88], [4.24, 2.45, 27.9], [2.12, 1.22, 29.56], [0.0, 0.0, 31.28], [4.24, 2.45, 33.0], [2.12, 1.23, 34.69], [4.24, 0.05, 36.68], [4.24, 2.48, 38.42], [0.0, 4.9, 6.85], [2.13, 3.68, 8.56], [2.12, 6.13, 10.57], [0.0, 4.9, 12.23], [2.12, 3.67, 13.95], [2.12, 6.12, 15.67], [0.0, 4.9, 17.33], [2.12, 3.67, 19.36], [2.12, 6.12, 21.06], [0.0, 4.9, 24.17], [2.12, 3.67, 25.88], [2.12, 6.12, 27.9], [0.0, 4.9, 29.56], [2.12, 3.67, 31.28], [2.12, 6.12, 33.0], [4.24, 4.91, 34.69], [2.12, 3.67, 36.68], [2.12, 6.12, 38.38], [0.01, 0.01, 62.34], [0.01, 2.39, 60.52], [2.13, 6.13, 60.6], [0.01, 4.85, 59.05], [2.13, 1.22, 58.96], [0.0, 7.29, 57.45], [2.13, 3.68, 57.45], [2.13, 6.1, 55.39], [0.01, 2.42, 55.39], [2.13, 1.2, 53.29], [0.01, 4.87, 53.29], [2.13, 3.65, 51.73], [0.01, 7.32, 51.73], [2.13, 6.1, 50.18], [0.0, 2.42, 50.18], [0.01, 4.87, 48.07], [2.13, 1.2, 48.07], [0.01, 0.0, 46.0], [2.13, 3.62, 45.98], [0.0, 2.44, 44.38], [2.13, 6.08, 44.47], [0.01, 4.9, 42.93], [2.13, 1.16, 42.86], [0.0, 7.28, 41.09]], "largest_force_eV_per_A": 0.011}, "notes_on_the_results": {"warnings": ["KLaS₂'s bare levels, and so the dipole, are those of its partly filled plane, and may be far from a real surface's. So may the line-up, where the crystals hardly bond.", "In r²SCAN's narrower gaps the two crystals' bands overlap, so charge that passes between them may make the offsets too small."]}, "run_times": ["structure search with the learned potential PET-MAD and D3 (60 atoms): 83 s on 16 vCPUs (Intel Xeon).", "r²SCAN+rVV10 potentials and edges of a bulk crystal in our DFT code, 2 runs (4 to 9 atoms): 7 to 9 s each on 16 vCPUs (AMD EPYC).", "HSE06 band edges of a bulk crystal in our DFT code, 2 runs (4 to 9 atoms): 8 to 17 s each on 16 vCPUs (AMD EPYC).", "r²SCAN+rVV10 relaxation of a slab in our DFT code, 3 runs (24 to 60 atoms): 36 to 463 s each on 16 vCPUs (AMD EPYC, Intel Xeon).", "r²SCAN+rVV10 single point of a slab in our DFT code, 3 runs (24 to 60 atoms): 16 to 256 s each on 16 vCPUs (AMD EPYC, Intel Xeon)."]}